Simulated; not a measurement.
{"series": "Thermal ALD from RuCl4 and Al(CH3)3", "what_changes": "the film or its face", "about": "These values are gathered from the members' own records, and the series may have further members that aren't given here. A pair of members is compared in the methods that have both. The methods disagree on it if two put it in opposite orders, each by more than any stated margin, and it's otherwise too close to tell if one is within that margin. Signs are counted likewise. A percentage is null where the mean size is within the margin. Agreement between methods doesn't show that they're right.", "quantities": [{"quantity": "the lowest temperature at which the film grows, limited or not, in K", "methods_and_checks": ["Our own mean-field simulations of thermal ALD on one face of the film, every 25 °C from 50 to 650 °C, with rate constants from plane-wave DFT: rev-vdW-DF2's structures and vibrations, and each functional's single points. Doses are 10 Pa of the precursor for 2 s and 100 Pa of each co-reactant for 10 s. optB88-vdW is close kin to rev-vdW-DF2, and RPBE has no dispersion, which can give a molecule a false barrier to landing. The model has only the film's own surface and buries free carbon only where a quantity says so, so it can miss the decomposition that ends a real window. It assumes that by-products never return, so that an uphill cycle can run, that a dose of Si or B limits itself, and that just one layer of a compound film can react in a cycle, and mixes freely. It also assumes that H and a co-reactant's own species don't crowd the precursor's, though in DFT's layers they do. Many windows rest on that, so a note gives rev-vdW-DF2's value with shared crowding where it differs. Each cycle has its own list of steps, whose choice can change a carbon-bearing precursor's growth hundreds of times, and decide whether there is any. A full layer can jam, since a step's products need their whole size in it, which can give a false lack of growth. Growth can be very sensitive to those sizes: making one residue 7% smaller cut one cycle's a hundredfold, and giving fragments that differ only in H their own sizes, in place of one, moved some onsets by over 200 K, in several functionals alike. Growth counts as the film's where it's near its composition, the precursor doesn't go on depositing with its residues, and no one foreign solid stays favoured, with over one atom a nm² of its foreign elements on the face, through all the doses (in unlimited growth, the precursor's) of the last cycle, or of most of the last ones where they swing. One usually is after some dose, so a real film may be impure. Growth doesn't count as self-limited where a longer dose of the precursor, or of a co-reactant with Al or Zn, was found to raise the deposit steeply, to several layers. All four functionals put every checked deposition from a halide, a carbonyl or RuO4 too far uphill, by about half of its enthalpy's mean size, so a lack of growth, or etching, may be false even where they agree. This model missed our pass mark against published processes (70% of each outcome right, and temperatures within 50 K, better than guessing their median and 75% in order). So did an earlier version, whose cases guided its changes. It ran at its own doses, on flat faces, and is fitted to no case, but wasn't built blind to any. Growth counted, self-limited or not, at any temperature that the paper tried, unless one foreign solid stayed favoured. The figures are rev-vdW-DF2's. Its new cases are too few for a pass. Of 6 processes that grew the metal, it grew it in 3, but all of those are just old cases with one more dose. In 6 that grew an oxide or a nitride, it grew no metal, but nothing else either. For 7 precursors, its temperatures of decomposition were a mean 219 K from the published ones (42% of the absolute temperature; +162 K with its sign), or 120 K (23%; +40 K) if their carbon can become graphite, against 85 K for guessing their median. Many of the published ones are only upper bounds, and one is disputed. On the old cases, which are no test of the changes, it grew the metal in 19 of the 24 that did (RPBE in 4, and rev-vdW-DF2 in 2 if every adsorbate crowds every other), and wrongly in 3 of the 11 that didn't. It was off by 78 K (16%; +58 K) in 18 lowest reported temperatures of growth, against 47 K for guessing, and by 267 K (50%; +255 K) in 8 of decomposition, or 126 K (24%; +37 K) with graphite, against 86 K. Temperatures outside 50 to 650 °C count as those ends, and without graphite 9 of the 15 precursors didn't decompose below 650 °C. Most of the processes that grew the metal burn the ligands of Ru, Rh or Ir, and none confirms the model's growth from a chloride, or of a silicide or an aluminide. The model also missed our pass mark on published processes for Co, Cu, Ni, Pt, W and four nitrides, with no silicide or aluminide among them. They were listed beforehand, but the model was then changed after runs on closely related cycles, and a few weren't calculated. In rev-vdW-DF2 it grew the metal in 13 of 15 that did (7 if every adsorbate crowds every other, and 4 in RPBE), though two of those were only a Cu precursor's own decomposition. The count stayed at 13 until more of nitrogen's steps were added, which made it 14, but that came after these results had been seen, so the gain is no test. It grew the metal in just 2 of 12 more that had been set aside as poorer tests. It grew a conducting nitride in 2 of 10 that did, and only from 450 °C. Of 28 that gave an oxide, another nitride or nothing, it wrongly grew the conductor in 11 (4 with that crowding), and nothing in 14. With O₂ or O₃ as the only co-reactant, all 12 processes of Co, Cu, Ni and W really gave oxides, but it gave the metal in 7. It was off by a mean 122 K (23% of the absolute temperature; +89 K with its sign) in 11 lowest reported temperatures of growth, most of all on the nitrides, against 79 K for guessing their median. In 11 temperatures of decomposition, many only bounds and none on Cu or Ni, it was off by 264 K (51%; +264 K), or 135 K (26%; +84 K) with graphite, against 66 K. Those figures count as 650 °C the 2 that didn't grow below that, and the 7 that didn't decompose (1 with graphite)."], "members": [{"member": "Ru(0001)", "note": "None up to 923 K in RPBE. The cycles already deposit from 398 K in rev-vdW-DF2 (solid C), 423 K in r²SCAN+rVV10 (solid C), 373 K in optB88-vdW (solid C) and 373 K in RPBE (solid C), and only the favouring of that solid keeps this from counting. How much of it would form wasn't calculated. At 300 °C rev-vdW-DF2 favours solid C after Al(CH3)3, by 1.15 eV an atom. The model keeps such atoms on top, for another dose to remove, so a real film may be less pure, or that solid. RuCl3 (which is assumed to be as volatile as RuI3) leaves as fast as its vapour pressure in the model allows at 400 to 600 °C in rev-vdW-DF2; 350 to 600 °C in r²SCAN+rVV10; 425 to 650 °C in optB88-vdW. That rate is an upper bound, and the pressure can be several powers of ten off, so any etching, onset or end of growth there is unsure. Each functional takes free RuCl4 at its own lowest spin, with 0 unpaired electrons in rev-vdW-DF2, but 4 in r²SCAN+rVV10. On the face they all began from rev-vdW-DF2's spin, so one that favours another may bind it too weakly, by up to several tenths of an eV. At 175 °C in r²SCAN+rVV10 the cycles don't settle, but swing, and their mean is given. Such swings need the model's uniform layer, and may not be real.", "rev-vdW-DF2": 498.0, "r²SCAN+rVV10": 548.0, "optB88-vdW": 498.0}, {"member": "RuAl(100)", "note": "None up to 923 K in RPBE. With shared crowding, 798 K. At 300 °C rev-vdW-DF2 favours solid C after Al(CH3)3, by 1.00 eV an atom. The model keeps such atoms on top, for another dose to remove, so a real film may be less pure, or that solid. Any metal from the precursor by itself grows at this compound face's rates, though it would soon cover the face, so such growth may be false. RuCl3 (which is assumed to be as volatile as RuI3) leaves as fast as its vapour pressure in the model allows at 400 to 600 °C in rev-vdW-DF2; 350 to 600 °C in r²SCAN+rVV10; 425 to 650 °C in optB88-vdW. That rate is an upper bound, and the pressure can be several powers of ten off, so any etching, onset or end of growth there is unsure. Each functional takes free RuCl4 at its own lowest spin, with 0 unpaired electrons in rev-vdW-DF2, but 4 in r²SCAN+rVV10. On the face they all began from rev-vdW-DF2's spin, so one that favours another may bind it too weakly, by up to several tenths of an eV. In rev-vdW-DF2 at 325 to 400 °C a dose converts or removes nearly all of the main solid in the one layer within reach, so with a deeper reach it might go on.", "rev-vdW-DF2": 573.0, "r²SCAN+rVV10": 573.0, "optB88-vdW": 573.0}, {"member": "RuAl(110)", "note": "None up to 923 K in RPBE. With shared crowding, none. The cycles already deposit from 398 K in r²SCAN+rVV10 (solid C) and 573 K in RPBE (solid C), and only the favouring of that solid keeps this from counting. How much of it would form wasn't calculated. At 200 °C rev-vdW-DF2 favours solid C after Al(CH3)3, by 1.47 eV an atom. The model keeps such atoms on top, for another dose to remove, so a real film may be less pure, or that solid. Any metal from the precursor by itself grows at this compound face's rates, though it would soon cover the face, so such growth may be false. RuCl3 (which is assumed to be as volatile as RuI3) leaves as fast as its vapour pressure in the model allows at 400 to 625 °C in rev-vdW-DF2; 350 to 600 °C in r²SCAN+rVV10; 425 to 650 °C in optB88-vdW. That rate is an upper bound, and the pressure can be several powers of ten off, so any etching, onset or end of growth there is unsure. Each functional takes free RuCl4 at its own lowest spin, with 0 unpaired electrons in rev-vdW-DF2, but 4 in r²SCAN+rVV10. On the face they all began from rev-vdW-DF2's spin, so one that favours another may bind it too weakly, by up to several tenths of an eV. In rev-vdW-DF2 at 200 °C more of the metal goes into Ru2Al3 than into RuAl. It counts as the film because the whole deposit is within 9 at.% of its composition. At 75 °C in r²SCAN+rVV10 the cycles don't settle, but swing, and their mean is given. Such swings need the model's uniform layer, and may not be real. In rev-vdW-DF2 at 150 to 400 °C a dose converts or removes nearly all of the main solid in the one layer within reach, so with a deeper reach it might go on.", "rev-vdW-DF2": 448.0, "r²SCAN+rVV10": 498.0, "optB88-vdW": 448.0}], "agreement": {"all methods": {"on_each_member's_sign": {"agree": 3, "disagree": 0}, "on_each_pair's_order": {"agree": 2, "disagree": 0, "too_close_to_tell": 1}}, "r²SCAN+rVV10 against rev-vdW-DF2": {"on_each_member's_sign": {"agree": 3, "disagree": 0}, "on_each_pair's_order": {"agree": 2, "disagree": 0, "too_close_to_tell": 1}, "mean_difference": 33.3, "mean_absolute_difference_as_percent_of_the_mean_size": 6.6, "mean_absolute_difference_in_changes_between_members_as_percent_of_their_mean_size": 40.0}, "optB88-vdW against rev-vdW-DF2": {"on_each_member's_sign": {"agree": 3, "disagree": 0}, "on_each_pair's_order": {"agree": 3, "disagree": 0}, "mean_difference": 0.0, "mean_absolute_difference_as_percent_of_the_mean_size": 0.0, "mean_absolute_difference_in_changes_between_members_as_percent_of_their_mean_size": 0.0}}}, {"quantity": "the lowest temperature at which the precursor by itself goes on depositing its metal, or a carbide, nitride, oxide or phosphide of it, in K", "methods_and_checks": ["Our own mean-field simulations of thermal ALD on one face of the film, every 25 °C from 50 to 650 °C, with rate constants from plane-wave DFT: rev-vdW-DF2's structures and vibrations, and each functional's single points. Doses are 10 Pa of the precursor for 2 s and 100 Pa of each co-reactant for 10 s. optB88-vdW is close kin to rev-vdW-DF2, and RPBE has no dispersion, which can give a molecule a false barrier to landing. The model has only the film's own surface and buries free carbon only where a quantity says so, so it can miss the decomposition that ends a real window. It assumes that by-products never return, so that an uphill cycle can run, that a dose of Si or B limits itself, and that just one layer of a compound film can react in a cycle, and mixes freely. It also assumes that H and a co-reactant's own species don't crowd the precursor's, though in DFT's layers they do. Many windows rest on that, so a note gives rev-vdW-DF2's value with shared crowding where it differs. Each cycle has its own list of steps, whose choice can change a carbon-bearing precursor's growth hundreds of times, and decide whether there is any. A full layer can jam, since a step's products need their whole size in it, which can give a false lack of growth. Growth can be very sensitive to those sizes: making one residue 7% smaller cut one cycle's a hundredfold, and giving fragments that differ only in H their own sizes, in place of one, moved some onsets by over 200 K, in several functionals alike. Growth counts as the film's where it's near its composition, the precursor doesn't go on depositing with its residues, and no one foreign solid stays favoured, with over one atom a nm² of its foreign elements on the face, through all the doses (in unlimited growth, the precursor's) of the last cycle, or of most of the last ones where they swing. One usually is after some dose, so a real film may be impure. Growth doesn't count as self-limited where a longer dose of the precursor, or of a co-reactant with Al or Zn, was found to raise the deposit steeply, to several layers. All four functionals put every checked deposition from a halide, a carbonyl or RuO4 too far uphill, by about half of its enthalpy's mean size, so a lack of growth, or etching, may be false even where they agree. This model missed our pass mark against published processes (70% of each outcome right, and temperatures within 50 K, better than guessing their median and 75% in order). So did an earlier version, whose cases guided its changes. It ran at its own doses, on flat faces, and is fitted to no case, but wasn't built blind to any. Growth counted, self-limited or not, at any temperature that the paper tried, unless one foreign solid stayed favoured. The figures are rev-vdW-DF2's. Its new cases are too few for a pass. Of 6 processes that grew the metal, it grew it in 3, but all of those are just old cases with one more dose. In 6 that grew an oxide or a nitride, it grew no metal, but nothing else either. For 7 precursors, its temperatures of decomposition were a mean 219 K from the published ones (42% of the absolute temperature; +162 K with its sign), or 120 K (23%; +40 K) if their carbon can become graphite, against 85 K for guessing their median. Many of the published ones are only upper bounds, and one is disputed. On the old cases, which are no test of the changes, it grew the metal in 19 of the 24 that did (RPBE in 4, and rev-vdW-DF2 in 2 if every adsorbate crowds every other), and wrongly in 3 of the 11 that didn't. It was off by 78 K (16%; +58 K) in 18 lowest reported temperatures of growth, against 47 K for guessing, and by 267 K (50%; +255 K) in 8 of decomposition, or 126 K (24%; +37 K) with graphite, against 86 K. Temperatures outside 50 to 650 °C count as those ends, and without graphite 9 of the 15 precursors didn't decompose below 650 °C. Most of the processes that grew the metal burn the ligands of Ru, Rh or Ir, and none confirms the model's growth from a chloride, or of a silicide or an aluminide. The model also missed our pass mark on published processes for Co, Cu, Ni, Pt, W and four nitrides, with no silicide or aluminide among them. They were listed beforehand, but the model was then changed after runs on closely related cycles, and a few weren't calculated. In rev-vdW-DF2 it grew the metal in 13 of 15 that did (7 if every adsorbate crowds every other, and 4 in RPBE), though two of those were only a Cu precursor's own decomposition. The count stayed at 13 until more of nitrogen's steps were added, which made it 14, but that came after these results had been seen, so the gain is no test. It grew the metal in just 2 of 12 more that had been set aside as poorer tests. It grew a conducting nitride in 2 of 10 that did, and only from 450 °C. Of 28 that gave an oxide, another nitride or nothing, it wrongly grew the conductor in 11 (4 with that crowding), and nothing in 14. With O₂ or O₃ as the only co-reactant, all 12 processes of Co, Cu, Ni and W really gave oxides, but it gave the metal in 7. It was off by a mean 122 K (23% of the absolute temperature; +89 K with its sign) in 11 lowest reported temperatures of growth, most of all on the nitrides, against 79 K for guessing their median. In 11 temperatures of decomposition, many only bounds and none on Cu or Ni, it was off by 264 K (51%; +264 K), or 135 K (26%; +84 K) with graphite, against 66 K. Those figures count as 650 °C the 2 that didn't grow below that, and the 7 that didn't decompose (1 with graphite)."], "members": [{"member": "Ru(0001)", "note": "RuCl3 (which is assumed to be as volatile as RuI3) leaves as fast as its vapour pressure in the model allows at 400 to 575 °C in rev-vdW-DF2; 350 to 600 °C in r²SCAN+rVV10; 425 to 625 °C in optB88-vdW. That rate is an upper bound, and the pressure can be several powers of ten off, so any etching, onset or end of growth there is unsure. Each functional takes free RuCl4 at its own lowest spin, with 0 unpaired electrons in rev-vdW-DF2, but 4 in r²SCAN+rVV10. On the face they all began from rev-vdW-DF2's spin, so one that favours another may bind it too weakly, by up to several tenths of an eV.", "rev-vdW-DF2": 498.0, "r²SCAN+rVV10": 573.0, "optB88-vdW": 498.0, "RPBE": 698.0}, {"member": "RuAl(100)", "note": "Any metal from the precursor by itself grows at this compound face's rates, though it would soon cover the face, so such growth may be false. RuCl3 (which is assumed to be as volatile as RuI3) leaves as fast as its vapour pressure in the model allows at 400 to 600 °C in rev-vdW-DF2; 350 to 600 °C in r²SCAN+rVV10; 425 to 650 °C in optB88-vdW. That rate is an upper bound, and the pressure can be several powers of ten off, so any etching, onset or end of growth there is unsure. Each functional takes free RuCl4 at its own lowest spin, with 0 unpaired electrons in rev-vdW-DF2, but 4 in r²SCAN+rVV10. On the face they all began from rev-vdW-DF2's spin, so one that favours another may bind it too weakly, by up to several tenths of an eV.", "rev-vdW-DF2": 548.0, "r²SCAN+rVV10": 648.0, "optB88-vdW": 548.0, "RPBE": 473.0}, {"member": "RuAl(110)", "note": "Any metal from the precursor by itself grows at this compound face's rates, though it would soon cover the face, so such growth may be false. RuCl3 (which is assumed to be as volatile as RuI3) leaves as fast as its vapour pressure in the model allows at 400 to 600 °C in rev-vdW-DF2; 350 to 600 °C in r²SCAN+rVV10; 425 to 650 °C in optB88-vdW. That rate is an upper bound, and the pressure can be several powers of ten off, so any etching, onset or end of growth there is unsure. Each functional takes free RuCl4 at its own lowest spin, with 0 unpaired electrons in rev-vdW-DF2, but 4 in r²SCAN+rVV10. On the face they all began from rev-vdW-DF2's spin, so one that favours another may bind it too weakly, by up to several tenths of an eV.", "rev-vdW-DF2": 523.0, "r²SCAN+rVV10": 598.0, "optB88-vdW": 523.0, "RPBE": 698.0}], "agreement": {"all methods but RPBE": {"on_each_member's_sign": {"agree": 3, "disagree": 0}, "on_each_pair's_order": {"agree": 1, "disagree": 0, "too_close_to_tell": 2}}, "all methods": {"on_each_member's_sign": {"agree": 3, "disagree": 0}, "on_each_pair's_order": {"agree": 0, "disagree": 2, "too_close_to_tell": 1}}, "r²SCAN+rVV10 against rev-vdW-DF2": {"on_each_member's_sign": {"agree": 3, "disagree": 0}, "on_each_pair's_order": {"agree": 1, "disagree": 0, "too_close_to_tell": 2}, "mean_difference": 83.3, "mean_absolute_difference_as_percent_of_the_mean_size": 15.9, "mean_absolute_difference_in_changes_between_members_as_percent_of_their_mean_size": 50.0}, "optB88-vdW against rev-vdW-DF2": {"on_each_member's_sign": {"agree": 3, "disagree": 0}, "on_each_pair's_order": {"agree": 1, "disagree": 0, "too_close_to_tell": 2}, "mean_difference": 0.0, "mean_absolute_difference_as_percent_of_the_mean_size": 0.0, "mean_absolute_difference_in_changes_between_members_as_percent_of_their_mean_size": 0.0}, "RPBE against rev-vdW-DF2": {"on_each_member's_sign": {"agree": 3, "disagree": 0}, "on_each_pair's_order": {"agree": 0, "disagree": 1, "too_close_to_tell": 2}, "mean_difference": 100.0, "mean_absolute_difference_as_percent_of_the_mean_size": 28.7, "mean_absolute_difference_in_changes_between_members_as_percent_of_their_mean_size": 550.0}}}, {"quantity": "the width of the film's window of self-limited growth up to 400 °C, in K (25 for each temperature in it)", "methods_and_checks": ["Our own mean-field simulations of thermal ALD on one face of the film, every 25 °C from 50 to 650 °C, with rate constants from plane-wave DFT: rev-vdW-DF2's structures and vibrations, and each functional's single points. Doses are 10 Pa of the precursor for 2 s and 100 Pa of each co-reactant for 10 s. optB88-vdW is close kin to rev-vdW-DF2, and RPBE has no dispersion, which can give a molecule a false barrier to landing. The model has only the film's own surface and buries free carbon only where a quantity says so, so it can miss the decomposition that ends a real window. It assumes that by-products never return, so that an uphill cycle can run, that a dose of Si or B limits itself, and that just one layer of a compound film can react in a cycle, and mixes freely. It also assumes that H and a co-reactant's own species don't crowd the precursor's, though in DFT's layers they do. Many windows rest on that, so a note gives rev-vdW-DF2's value with shared crowding where it differs. Each cycle has its own list of steps, whose choice can change a carbon-bearing precursor's growth hundreds of times, and decide whether there is any. A full layer can jam, since a step's products need their whole size in it, which can give a false lack of growth. Growth can be very sensitive to those sizes: making one residue 7% smaller cut one cycle's a hundredfold, and giving fragments that differ only in H their own sizes, in place of one, moved some onsets by over 200 K, in several functionals alike. Growth counts as the film's where it's near its composition, the precursor doesn't go on depositing with its residues, and no one foreign solid stays favoured, with over one atom a nm² of its foreign elements on the face, through all the doses (in unlimited growth, the precursor's) of the last cycle, or of most of the last ones where they swing. One usually is after some dose, so a real film may be impure. Growth doesn't count as self-limited where a longer dose of the precursor, or of a co-reactant with Al or Zn, was found to raise the deposit steeply, to several layers. All four functionals put every checked deposition from a halide, a carbonyl or RuO4 too far uphill, by about half of its enthalpy's mean size, so a lack of growth, or etching, may be false even where they agree. This model missed our pass mark against published processes (70% of each outcome right, and temperatures within 50 K, better than guessing their median and 75% in order). So did an earlier version, whose cases guided its changes. It ran at its own doses, on flat faces, and is fitted to no case, but wasn't built blind to any. Growth counted, self-limited or not, at any temperature that the paper tried, unless one foreign solid stayed favoured. The figures are rev-vdW-DF2's. Its new cases are too few for a pass. Of 6 processes that grew the metal, it grew it in 3, but all of those are just old cases with one more dose. In 6 that grew an oxide or a nitride, it grew no metal, but nothing else either. For 7 precursors, its temperatures of decomposition were a mean 219 K from the published ones (42% of the absolute temperature; +162 K with its sign), or 120 K (23%; +40 K) if their carbon can become graphite, against 85 K for guessing their median. Many of the published ones are only upper bounds, and one is disputed. On the old cases, which are no test of the changes, it grew the metal in 19 of the 24 that did (RPBE in 4, and rev-vdW-DF2 in 2 if every adsorbate crowds every other), and wrongly in 3 of the 11 that didn't. It was off by 78 K (16%; +58 K) in 18 lowest reported temperatures of growth, against 47 K for guessing, and by 267 K (50%; +255 K) in 8 of decomposition, or 126 K (24%; +37 K) with graphite, against 86 K. Temperatures outside 50 to 650 °C count as those ends, and without graphite 9 of the 15 precursors didn't decompose below 650 °C. Most of the processes that grew the metal burn the ligands of Ru, Rh or Ir, and none confirms the model's growth from a chloride, or of a silicide or an aluminide. The model also missed our pass mark on published processes for Co, Cu, Ni, Pt, W and four nitrides, with no silicide or aluminide among them. They were listed beforehand, but the model was then changed after runs on closely related cycles, and a few weren't calculated. In rev-vdW-DF2 it grew the metal in 13 of 15 that did (7 if every adsorbate crowds every other, and 4 in RPBE), though two of those were only a Cu precursor's own decomposition. The count stayed at 13 until more of nitrogen's steps were added, which made it 14, but that came after these results had been seen, so the gain is no test. It grew the metal in just 2 of 12 more that had been set aside as poorer tests. It grew a conducting nitride in 2 of 10 that did, and only from 450 °C. Of 28 that gave an oxide, another nitride or nothing, it wrongly grew the conductor in 11 (4 with that crowding), and nothing in 14. With O₂ or O₃ as the only co-reactant, all 12 processes of Co, Cu, Ni and W really gave oxides, but it gave the metal in 7. It was off by a mean 122 K (23% of the absolute temperature; +89 K with its sign) in 11 lowest reported temperatures of growth, most of all on the nitrides, against 79 K for guessing their median. In 11 temperatures of decomposition, many only bounds and none on Cu or Ni, it was off by 264 K (51%; +264 K), or 135 K (26%; +84 K) with graphite, against 66 K. Those figures count as 650 °C the 2 that didn't grow below that, and the 7 that didn't decompose (1 with graphite)."], "members": [{"member": "Ru(0001)", "note": "With shared crowding, 0 K. At 300 °C rev-vdW-DF2 favours solid C after Al(CH3)3, by 1.15 eV an atom. The model keeps such atoms on top, for another dose to remove, so a real film may be less pure, or that solid. RuCl3 (which is assumed to be as volatile as RuI3) leaves as fast as its vapour pressure in the model allows at 400 to 600 °C in rev-vdW-DF2; 350 to 600 °C in r²SCAN+rVV10; 425 to 650 °C in optB88-vdW. That rate is an upper bound, and the pressure can be several powers of ten off, so any etching, onset or end of growth there is unsure. Each functional takes free RuCl4 at its own lowest spin, with 0 unpaired electrons in rev-vdW-DF2, but 4 in r²SCAN+rVV10. On the face they all began from rev-vdW-DF2's spin, so one that favours another may bind it too weakly, by up to several tenths of an eV. At 175 °C in r²SCAN+rVV10 the cycles don't settle, but swing, and their mean is given. Such swings need the model's uniform layer, and may not be real.", "rev-vdW-DF2": 150.0, "r²SCAN+rVV10": 125.0, "optB88-vdW": 100.0, "RPBE": 0.0}, {"member": "RuAl(100)", "note": "With shared crowding, 0 K. At 300 °C rev-vdW-DF2 favours solid C after Al(CH3)3, by 1.00 eV an atom. The model keeps such atoms on top, for another dose to remove, so a real film may be less pure, or that solid. Any metal from the precursor by itself grows at this compound face's rates, though it would soon cover the face, so such growth may be false. RuCl3 (which is assumed to be as volatile as RuI3) leaves as fast as its vapour pressure in the model allows at 400 to 600 °C in rev-vdW-DF2; 350 to 600 °C in r²SCAN+rVV10; 425 to 650 °C in optB88-vdW. That rate is an upper bound, and the pressure can be several powers of ten off, so any etching, onset or end of growth there is unsure. Each functional takes free RuCl4 at its own lowest spin, with 0 unpaired electrons in rev-vdW-DF2, but 4 in r²SCAN+rVV10. On the face they all began from rev-vdW-DF2's spin, so one that favours another may bind it too weakly, by up to several tenths of an eV. In rev-vdW-DF2 at 325 to 400 °C a dose converts or removes nearly all of the main solid in the one layer within reach, so with a deeper reach it might go on.", "r²SCAN+rVV10": 0.0, "optB88-vdW": 0.0, "RPBE": 0.0}, {"member": "RuAl(110)", "note": "With shared crowding, 0 K. At 200 °C rev-vdW-DF2 favours solid C after Al(CH3)3, by 1.47 eV an atom. The model keeps such atoms on top, for another dose to remove, so a real film may be less pure, or that solid. Any metal from the precursor by itself grows at this compound face's rates, though it would soon cover the face, so such growth may be false. RuCl3 (which is assumed to be as volatile as RuI3) leaves as fast as its vapour pressure in the model allows at 400 to 625 °C in rev-vdW-DF2; 350 to 600 °C in r²SCAN+rVV10; 425 to 650 °C in optB88-vdW. That rate is an upper bound, and the pressure can be several powers of ten off, so any etching, onset or end of growth there is unsure. Each functional takes free RuCl4 at its own lowest spin, with 0 unpaired electrons in rev-vdW-DF2, but 4 in r²SCAN+rVV10. On the face they all began from rev-vdW-DF2's spin, so one that favours another may bind it too weakly, by up to several tenths of an eV. In rev-vdW-DF2 at 200 °C more of the metal goes into Ru2Al3 than into RuAl. It counts as the film because the whole deposit is within 9 at.% of its composition. At 75 °C in r²SCAN+rVV10 the cycles don't settle, but swing, and their mean is given. Such swings need the model's uniform layer, and may not be real. In rev-vdW-DF2 at 150 to 400 °C a dose converts or removes nearly all of the main solid in the one layer within reach, so with a deeper reach it might go on.", "rev-vdW-DF2": 50.0, "optB88-vdW": 50.0, "RPBE": 0.0}]}]}